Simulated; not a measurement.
{"material": "Im-3m Ir₃Ge₇(110) on Aea2 Si₂CN₄(100)", "family": "metals on semiconductors and insulators", "design": {"substrate": "Si2CN4", "film": "Ir3Ge7", "fit": 1}, "method": "One abrupt interface between two stoichiometric slabs in vacuum, at 0 K, with the film strained to the substrate. Indices are on the axes of each space group's standard setting. Each crystal was relaxed beforehand in r²SCAN+rVV10 in VASP. The learned potential PET-MAD ranked its faces and endings, and with D3 chose the arrangement, and but for magnetic metals and some other magnets set the film's thinning and inner displacements and each slab's far face, which DFT holds as they are. r²SCAN+rVV10 in our DFT code (PAW, 480 eV, dipole correction) relaxed up to 6 Å on each side of the interface, and the same atoms of each slab alone, for up to three pairs of endings. The values are those of the pair with the highest work of separation less the cost of its two cuts, which is the potential's less what the bare slabs gain in DFT. Band edges are those of the unstrained bulk crystals in HSE06, plus any spin–orbit shift from r²SCAN in VASP, lined up by the atoms' potentials in each slab's middle, and followed to the interface along any field there.", "check_against_measurements": {"summary": "The barriers were compared with published measurements on 249 pairs, whatever face was measured and with a pair's two barriers related by its measured gap, and were 0.45 eV off for electrons and 0.53 for holes (root mean square), with the largest misses on wide gaps. Their differences between two substrates under one metal beat predicting none, though for electrons only narrowly without the gaps of over 5 eV, but those between two metals on one substrate didn't: they were 0.44 eV off against 0.38, though 70% of those measured at 0.2 eV or more had the right sign. The works were compared with those of 62 pairs, mostly from liquid drops on ceramics or glass and then raised by 28% (the median by which the solid metals' calculated surface energies exceed their liquids' measured surface tensions), and were 0.76 J/m² too high on average, most of all on nitrides, SiC and diamond, and their differences were worse than predicting none (1.04 against 0.54 J/m²). The dipole is unchecked. Where two metals' barriers were calculated to differ by 0.65 eV or more, the measured difference was typically a third of that, so a ranking of metals is the calculation's, and may not hold in real contacts. The 25 electron barriers that were calculated at 0.6 eV or less, with 1.5 eV or more for holes, were 0.5 eV too low on average. About a fifth of the library was added after this comparison: most of its magnets, ordered alloys and semimetals, every crystal of over 24 atoms, and those with Pr, Nd or a noble gas. Eleven electron barriers with those metals, seven of them Cr's, were then 0.77 eV off, or 0.43 without Cr on BN, which was 2.2 eV too low. Three more were stopped unfinished.", "properties": {"electron barrier": {"bar": "missed, with an error in a change of substrate of 0.63 eV, against a bar of 0.40 and 1.31 for predicting no change", "least_change_taken_as_resolved": "0.65 eV"}, "hole barrier": {"bar": "missed, with an error in a change of substrate of 0.80 eV, against a bar of 0.40 and 1.71 for predicting no change", "least_change_taken_as_resolved": "0.8 eV"}}, "failed": {"a barrier's change between two metals on one substrate": "an error of 0.44 eV, against a bar of 0.40 and 0.38 for predicting no change", "work of separation": "an error in a change of 1.04 J/m², against a bar of 0.45 and 0.54 for predicting no change"}}, "known_limit": "Against measurements of liquid metals on crystals with a gap, this method's works of separation did worse than predicting no change. They are those of ideal, clean faces, and can be many times the measured ones, above all on diamond, SiC and nitrides. Our DFT code often warns that a k-mesh, which is shifted off Γ, lacks the crystal's symmetry. For 107 bulk crystals with that warning, the HSE06 gaps were within 0.1 eV of VASP's. Its effect on the slabs is untested.", "warnings": ["Nothing tests how far the two crystals would react in time, or whether this interface could be grown. Other faces, endings or oxygen contents can give very different values."], "substrate": {"formula": "Si2CN4", "space_group": "Aea2", "lattice_lengths_A": [5.447, 13.937, 4.835], "face": "(100)", "cells_in_the_ending": 1, "outer_planes_before_relaxing": "SiN, CN₂ at 0.7 Å, SiN at 1.3 Å, SiN at 2.8 Å", "on_the_relaxed_bare_face": "each element's outermost atom lies at a depth of 0.0 Å for N, 0.4 Å for C and 0.5 Å for Si", "hse06_gap_eV": 5.77, "r2scan_rvv10_gap_without_spin_orbit_coupling_eV": 4.9, "spin_orbit_coupling_included": false, "bare_ionisation_energy_eV": 7.69, "bare_electron_affinity_eV": 1.92}, "film": {"formula": "Ir3Ge7", "space_group": "Im-3m", "lattice_lengths_A": [8.674, 8.674, 8.674], "face": "(110)", "cells_in_the_ending": 1, "outer_planes_before_relaxing": "Ir₂Ge₂, Ge₂ at 1.0 Å, Ir₂Ge₂ at 2.0 Å, Ge₂ at 2.5 Å", "on_the_relaxed_bare_face": "each element's outermost atom lies at a depth of 0.0 Å for Ge and 0.4 Å for Ir", "note": "The lattice lengths are the unstrained crystal's, and the bare levels the strained film's.", "bare_work_function_eV": 4.82}, "fit": "2 cells of Ir₃Ge₇(110) on 3 of Si₂CN₄(100), with [1-1-1] along [011], in 101.1 Å² and 227 atoms; the film is strained by −1.6% and −3.5% in the plane and +2.2% along its normal", "values": {"electron_barrier_eV": 3.25, "hole_barrier_eV": 2.52, "work_of_separation_J_per_m2": 1.26, "shortest_distance_across_A": 1.93, "interface_dipole_eV": -0.35}, "standard_errors": {}, "definitions": {"electron_barrier_eV": "The substrate's conduction edge less the Fermi level.", "hole_barrier_eV": "The Fermi level less the substrate's valence edge.", "work_of_separation_J_per_m2": "The energy to part the interface into two relaxed slabs, with the film still strained.", "shortest_distance_across_A": "The shortest distance between an atom of the substrate and one of the film.", "interface_dipole_eV": "How far joining raises the film's levels against the substrate's, from where a common vacuum level puts them."}, "search": ["the learned potential PET-MAD, with D3's dispersion, relaxed 30 placings of 3 pairs of endings, and has a work of separation of 1.40 J/m² for this one", "Si₂CN₄ ends, before relaxing and in one cell of its face, in SiN, CN₂ at 0.7 Å, SiN at 1.3 Å, SiN at 2.8 Å", "Ir₃Ge₇ ends, before relaxing and in one cell of its face, in Ir₂Ge₂, Ge₂ at 1.0 Å, Ir₂Ge₂ at 2.0 Å, Ge₂ at 2.5 Å"], "other_endings": ["in the same DFT with Ir₃Ge₇ ending in Ge, Ir₂Ge₂ at 1.0 Å, Ge₂ at 1.5 Å (the cut goes through a plane of Ge₂, and leaves it partly filled, with Ge), which ranks 0.24 J/m² behind: electron barrier 3.32 eV, hole barrier 2.45 eV, dipole −0.70 eV and work of separation 0.94 J/m², with a bare work function of 4.53 eV for Ir₃Ge₇ and Ge–N nearest across (its joined cell's furthest atom, of Ge, moved 1.53 Å; less sure, for a rearranged joined cell and a rearranged bare slab)", "in the same DFT with Ir₃Ge₇ ending in Ge₂, Ir₂Ge₄ at 1.5 Å, which ranks 0.31 J/m² behind: electron barrier 3.34 eV, hole barrier 2.43 eV, dipole −0.62 eV and work of separation 0.93 J/m², with a bare work function of 4.63 eV for Ir₃Ge₇ and Ge–N nearest across (its joined cell's furthest atom, of Ge, moved 0.88 Å; less sure, for the start of a reaction or of mixing)"], "bonding": "shortest distance across 1.93 Å (Ge–N, the film's atom first); contacts within 1.17 times their covalent radii and 0.7 Å of both atoms' shortest: Ge–N 2.0 per nm² at 1.93–2.21 Å, Ir–N 3.0 per nm² at 2.13–2.34 Å, Ir–Si 2.0 per nm² at 2.37–2.40 Å, Ge–Si 2.0 per nm² at 2.39–2.57 Å", "structure": {"cell_A": [[-2.418, 6.968, 0.0], [-12.088, -6.968, 0.0], [0.0, 0.0, 44.8]], "symbols": "N Si N C N Si N N Si N C N Si N N Si N C N Si N N Si N C N Si N N Si N C N Si N N Si N C N Si N N Si N C N Si N N Si N C N Si N N Si N C N Si N N Si N C N Si N N Si N C N Si N N Si N C N Si N N Si N C N Si N N Si N C N Si N N Si N C N Si N N Si N C N Si N N Si N C N Si N N Si N C N Si N N Si N C N Si N N Si N C N Si N N Si N C N Si N Ge Ge Ir Ir Ge Ge Ge Ge Ge Ge Ge Ge Ir Ir Ge Ge Ir Ir Ge Ge Ge Ge Ir Ir Ge Ge Ge Ge Ge Ge Ge Ge Ir Ir Ge Ge Ir Ir Ge Ge Ge Ge Ir Ir Ge Ge Ge Ge Ge Ge Ge Ge Ir Ir Ge Ge Ir Ir Ge Ge Ge Ge Ir Ir Ge Ge Ge Ge Ge Ge Ge Ge Ir Ir Ge Ge Ir Ir Ge Ge", "substrate_atoms": 147, "positions_from_the_learned_potential_A": [[-5.57, 2.68, 6.7], [-7.06, 2.33, 7.2], [-7.78, 0.84, 7.13], [-7.54, -0.37, 7.16], [-4.99, 5.42, 7.19], [-4.86, 3.79, 7.72], [-8.01, 3.5, 8.0], [-5.57, 3.74, 9.34], [-7.25, 4.1, 9.45], [-5.11, -1.2, 9.64], [-5.05, -0.04, 9.94], [-5.06, 1.13, 10.22], [-4.83, 2.79, 10.56], [-8.0, 3.19, 10.72], [-5.57, 3.17, 12.07], [-7.25, 2.82, 12.23], [-7.53, 1.2, 12.61], [-7.5, -0.0, 12.75], [-2.69, -1.2, 12.89], [-4.83, 4.15, 13.28], [-5.57, -3.17, 13.43], [-5.57, 3.8, 14.8], [-7.25, 4.15, 14.95], [-5.11, -1.2, 15.34], [-5.08, -0.0, 15.48], [-5.11, 1.2, 15.62], [-4.83, 2.82, 16.0], [-7.99, 3.17, 16.16], [-5.57, 3.17, 17.52], [-7.25, 2.82, 17.67], [-7.53, 1.2, 18.06], [-7.5, -0.0, 18.2], [-2.69, -1.2, 18.34], [-4.83, 4.15, 18.73], [-5.57, -3.17, 18.88], [-5.58, 3.78, 20.22], [-7.24, 4.19, 20.38], [-5.03, -1.13, 20.72], [-5.0, 0.04, 20.98], [-5.02, 1.21, 21.29], [-4.82, 2.88, 21.46], [-7.99, 3.23, 21.61], [-5.59, 3.43, 22.89], [-7.24, 3.03, 23.16], [-7.39, 1.39, 23.65], [-7.34, 0.2, 23.49], [-2.81, -0.7, 23.36], [-5.01, 4.63, 23.95], [-5.46, -2.92, 24.35], [-12.82, -4.29, 6.7], [-2.22, 2.33, 7.2], [-2.95, 0.84, 7.13], [-2.7, -0.37, 7.16], [-12.24, -1.54, 7.19], [-12.11, -3.18, 7.72], [-3.17, 3.5, 8.0], [-12.83, -3.23, 9.34], [-2.42, 4.1, 9.45], [-2.69, 5.76, 9.64], [-0.22, -0.04, 9.94], [-12.32, -5.84, 10.22], [-12.08, -4.18, 10.56], [-3.16, 3.19, 10.72], [-12.82, -3.8, 12.07], [-2.41, 2.82, 12.23], [-2.69, 1.2, 12.61], [-2.66, 0.0, 12.75], [-12.36, -1.2, 12.89], [-12.08, -2.82, 13.28], [-3.15, 3.8, 13.43], [-12.82, -3.17, 14.8], [-2.41, 4.15, 14.95], [-2.69, 5.77, 15.34], [-0.24, -0.0, 15.48], [-12.36, -5.77, 15.62], [-12.08, -4.15, 16.0], [-3.15, 3.17, 16.16], [-12.82, -3.8, 17.52], [-2.41, 2.82, 17.67], [-2.69, 1.2, 18.06], [-2.66, 0.0, 18.2], [-12.36, -1.2, 18.34], [-12.08, -2.82, 18.73], [-3.15, 3.8, 18.88], [-12.83, -3.17, 20.25], [-2.4, 4.22, 20.38], [-2.63, 5.88, 20.71], [-0.24, 0.06, 21.04], [-12.42, -5.75, 21.4], [-12.12, -4.08, 21.54], [-3.15, 3.28, 21.64], [-12.88, -3.51, 23.03], [-2.49, 3.24, 23.23], [-2.73, 1.65, 24.01], [-2.74, 0.46, 23.65], [-12.49, -0.85, 23.57], [-12.0, -2.43, 24.03], [-3.3, 4.41, 24.2], [-7.99, -4.29, 6.7], [-9.48, -4.64, 7.2], [-12.62, 0.84, 7.13], [-12.38, -0.37, 7.16], [-7.4, -1.54, 7.19], [-7.27, -3.18, 7.72], [-10.42, -3.47, 8.0], [-7.99, -3.23, 9.34], [-9.67, -2.87, 9.45], [-9.94, -1.2, 9.64], [-9.89, -0.04, 9.94], [-9.9, 1.13, 10.22], [-9.67, 2.79, 10.56], [-10.42, -3.78, 10.72], [-7.99, -3.8, 12.07], [-9.66, -4.15, 12.23], [-12.36, 1.2, 12.61], [-12.33, -0.0, 12.75], [-7.53, -1.2, 12.89], [-7.25, -2.82, 13.28], [-10.41, -3.17, 13.43], [-7.99, -3.17, 14.8], [-9.66, -2.82, 14.95], [-9.94, -1.2, 15.34], [-9.91, 0.0, 15.48], [-9.94, 1.2, 15.62], [-7.25, -4.15, 16.0], [-10.41, -3.8, 16.16], [-7.99, -3.8, 17.52], [-9.66, -4.15, 17.67], [-12.36, 1.2, 18.06], [-12.33, -0.0, 18.2], [-7.53, -1.2, 18.34], [-7.25, -2.82, 18.73], [-10.41, -3.17, 18.88], [-8.0, -3.18, 20.24], [-9.66, -2.79, 20.38], [-9.93, -1.16, 20.75], [-9.89, 0.02, 20.98], [-9.93, 1.19, 21.25], [-7.24, -4.12, 21.48], [-10.41, -3.77, 21.6], [-7.94, -3.67, 23.01], [-9.64, -3.87, 23.13], [-10.13, -5.41, 23.85], [-12.47, 0.34, 23.64], [-7.31, -1.0, 23.35], [-7.1, -2.52, 24.07], [-10.33, -2.65, 24.06], [-5.8, -1.36, 38.09], [-8.1, 0.18, 38.1], [-6.15, 0.58, 36.35], [-7.75, -1.74, 36.34], [-10.94, 0.7, 36.61], [-10.21, -1.85, 36.61], [-6.86, 2.92, 36.59], [-9.46, 2.89, 36.59], [-8.21, 0.32, 35.0], [-5.69, -1.47, 35.0], [-5.36, 1.74, 34.36], [-8.54, -2.9, 34.36], [-6.17, 4.09, 34.3], [-10.15, 1.73, 34.29], [-8.16, 2.91, 33.38], [-10.58, -0.58, 33.4], [-5.3, -1.76, 32.32], [-8.59, 0.61, 32.33], [-6.11, 0.61, 32.3], [-7.78, -1.76, 32.3], [-10.58, 2.05, 31.78], [-5.73, 3.76, 31.78], [-8.59, -2.94, 30.24], [-5.3, 1.79, 30.23], [-6.1, -2.9, 30.21], [-7.75, 1.74, 30.24], [-9.36, -0.58, 30.23], [-4.54, -0.58, 30.21], [-5.69, 3.75, 28.56], [-10.58, 2.03, 28.76], [-7.72, -1.68, 28.13], [-6.15, 0.53, 28.02], [-8.6, 0.63, 28.24], [-5.22, -1.81, 28.18], [-10.58, -0.55, 26.9], [-8.15, 2.95, 27.01], [-10.21, 1.82, 26.44], [-6.17, 4.12, 25.97], [-8.41, -2.81, 26.06], [-5.39, 1.81, 26.0], [-13.05, -1.36, 38.09], [-0.85, 0.18, 38.1], [-13.4, 0.58, 36.35], [-2.92, 5.23, 36.34], [-3.69, 0.7, 36.61], [-5.37, 5.12, 36.61], [-11.7, -4.05, 36.59], [-2.21, 2.89, 36.59], [-0.96, 0.32, 35.0], [-12.94, -1.47, 35.0], [-10.19, -5.22, 34.36], [-3.71, 4.07, 34.36], [-11.0, -2.88, 34.3], [-2.89, 1.73, 34.29], [-12.99, -4.06, 33.38], [-3.32, -0.58, 33.4], [-12.55, -1.76, 32.32], [-1.34, 0.61, 32.33], [-13.36, 0.61, 32.3], [-2.95, 5.21, 32.3], [-3.33, 2.05, 31.78], [-10.56, -3.21, 31.78], [-3.75, 4.04, 30.18], [-10.15, -5.2, 30.22], [-13.37, -2.91, 30.2], [-12.61, -5.25, 30.2], [-2.09, -0.57, 30.21], [-11.81, -0.6, 30.2], [-10.52, -3.22, 28.62], [-3.36, 2.03, 28.64], [-2.88, 5.29, 28.05], [-13.42, 0.51, 28.0], [-1.39, 0.63, 28.16], [-12.49, -1.83, 28.17], [-3.36, -0.58, 26.9], [-12.98, -4.06, 26.91], [-2.99, 1.75, 26.22], [-10.95, -2.86, 26.11], [-3.65, 4.05, 26.06], [-10.12, -5.11, 26.03]], "relaxed_positions_A": [[-5.57, 2.68, 6.7], [-7.06, 2.33, 7.2], [-7.78, 0.84, 7.13], [-7.54, -0.37, 7.16], [-4.99, 5.42, 7.19], [-4.86, 3.79, 7.72], [-8.01, 3.5, 8.0], [-5.57, 3.74, 9.34], [-7.25, 4.1, 9.45], [-5.11, -1.2, 9.64], [-5.05, -0.04, 9.94], [-5.06, 1.13, 10.22], [-4.83, 2.79, 10.56], [-8.0, 3.19, 10.72], [-5.57, 3.17, 12.07], [-7.25, 2.82, 12.23], [-7.53, 1.2, 12.61], [-7.5, 0.0, 12.75], [-2.69, -1.2, 12.89], [-4.83, 4.15, 13.28], [-5.57, -3.17, 13.43], [-5.57, 3.8, 14.8], [-7.25, 4.15, 14.95], [-5.11, -1.2, 15.34], [-5.08, 0.0, 15.48], [-5.11, 1.2, 15.62], [-4.83, 2.82, 16.0], [-7.99, 3.17, 16.16], [-5.57, 3.17, 17.52], [-7.25, 2.82, 17.67], [-7.53, 1.2, 18.06], [-7.5, 0.0, 18.2], [-2.69, -1.2, 18.34], [-4.83, 4.15, 18.73], [-5.57, -3.17, 18.88], [-5.58, 3.78, 20.22], [-7.24, 4.19, 20.39], [-5.03, -1.12, 20.69], [-5.02, 0.05, 20.99], [-5.04, 1.22, 21.3], [-4.82, 2.89, 21.47], [-7.99, 3.25, 21.62], [-5.6, 3.44, 22.89], [-7.24, 3.03, 23.18], [-7.43, 1.4, 23.64], [-7.32, 0.2, 23.49], [-2.84, -0.71, 23.4], [-5.0, 4.63, 23.98], [-5.47, -2.94, 24.39], [-12.82, -4.29, 6.7], [-2.22, 2.33, 7.2], [-2.95, 0.84, 7.13], [-2.7, -0.37, 7.16], [-12.24, -1.54, 7.19], [-12.11, -3.18, 7.72], [-3.17, 3.5, 8.0], [-12.83, -3.23, 9.34], [-2.42, 4.1, 9.45], [-2.69, 5.76, 9.64], [-0.22, -0.04, 9.94], [-12.32, -5.84, 10.22], [-12.08, -4.18, 10.56], [-3.16, 3.19, 10.72], [-12.82, -3.8, 12.07], [-2.41, 2.82, 12.23], [-2.69, 1.2, 12.61], [-2.66, 0.0, 12.75], [-12.36, -1.2, 12.89], [-12.08, -2.82, 13.28], [-3.15, 3.8, 13.43], [-12.82, -3.17, 14.8], [-2.41, 4.15, 14.95], [-2.69, 5.77, 15.34], [-0.24, 0.0, 15.48], [-12.36, -5.77, 15.62], [-12.08, -4.15, 16.0], [-3.15, 3.17, 16.16], [-12.82, -3.8, 17.52], [-2.41, 2.82, 17.67], [-2.69, 1.2, 18.06], [-2.66, 0.0, 18.2], [-12.36, -1.2, 18.34], [-12.08, -2.82, 18.73], [-3.15, 3.8, 18.88], [-12.83, -3.17, 20.25], [-2.41, 4.22, 20.38], [-2.64, 5.88, 20.7], [-0.25, 0.07, 21.04], [-12.42, -5.75, 21.39], [-12.12, -4.08, 21.54], [-3.15, 3.28, 21.64], [-12.88, -3.51, 23.02], [-2.48, 3.23, 23.23], [-2.74, 1.66, 24.01], [-2.75, 0.46, 23.68], [-12.47, -0.82, 23.51], [-12.02, -2.4, 24.03], [-3.29, 4.4, 24.2], [-7.99, -4.29, 6.7], [-9.48, -4.64, 7.2], [-12.62, 0.84, 7.13], [-12.38, -0.37, 7.16], [-7.4, -1.54, 7.19], [-7.27, -3.18, 7.72], [-10.42, -3.47, 8.0], [-7.99, -3.23, 9.34], [-9.67, -2.87, 9.45], [-9.94, -1.2, 9.64], [-9.89, -0.04, 9.94], [-9.9, 1.13, 10.22], [-9.67, 2.79, 10.56], [-10.42, -3.78, 10.72], [-7.99, -3.8, 12.07], [-9.66, -4.15, 12.23], [-12.36, 1.2, 12.61], [-12.33, 0.0, 12.75], [-7.53, -1.2, 12.89], [-7.25, -2.82, 13.28], [-10.41, -3.17, 13.43], [-7.99, -3.17, 14.8], [-9.66, -2.82, 14.95], [-9.94, -1.2, 15.34], [-9.91, 0.0, 15.48], [-9.94, 1.2, 15.62], [-7.25, -4.15, 16.0], [-10.41, -3.8, 16.16], [-7.99, -3.8, 17.52], [-9.66, -4.15, 17.67], [-12.36, 1.2, 18.06], [-12.33, 0.0, 18.2], [-7.53, -1.2, 18.34], [-7.25, -2.82, 18.73], [-10.41, -3.17, 18.88], [-8.0, -3.18, 20.24], [-9.66, -2.78, 20.38], [-9.93, -1.14, 20.73], [-9.9, 0.03, 20.98], [-9.95, 1.21, 21.25], [-7.24, -4.1, 21.5], [-10.41, -3.76, 21.6], [-7.95, -3.64, 23.01], [-9.64, -3.85, 23.14], [-10.13, -5.39, 23.84], [-12.47, 0.36, 23.61], [-7.24, -0.99, 23.36], [-7.11, -2.52, 24.12], [-10.36, -2.65, 24.08], [-5.81, -1.37, 38.15], [-8.12, 0.17, 38.15], [-6.16, 0.56, 36.4], [-7.77, -1.75, 36.4], [-10.96, 0.68, 36.66], [-10.23, -1.86, 36.67], [-6.88, 2.91, 36.65], [-9.48, 2.87, 36.64], [-8.23, 0.3, 35.05], [-5.7, -1.49, 35.05], [-5.37, 1.73, 34.41], [-8.56, -2.92, 34.41], [-6.18, 4.07, 34.35], [-10.16, 1.71, 34.34], [-8.17, 2.89, 33.44], [-10.59, -0.59, 33.46], [-5.31, -1.78, 32.38], [-8.61, 0.59, 32.38], [-6.13, 0.59, 32.36], [-7.8, -1.78, 32.36], [-10.59, 2.03, 31.83], [-5.74, 3.75, 31.84], [-8.6, -2.95, 30.28], [-5.31, 1.76, 30.24], [-6.12, -2.91, 30.26], [-7.77, 1.7, 30.29], [-9.36, -0.59, 30.28], [-4.55, -0.61, 30.26], [-5.69, 3.77, 28.59], [-10.59, 2.02, 28.79], [-7.73, -1.71, 28.18], [-6.16, 0.48, 28.12], [-8.62, 0.61, 28.28], [-5.23, -1.83, 28.22], [-10.57, -0.56, 26.96], [-8.16, 2.91, 27.06], [-10.25, 1.83, 26.46], [-6.18, 4.09, 26.0], [-8.42, -2.81, 26.09], [-5.4, 1.81, 26.09], [-13.06, -1.37, 38.15], [-0.86, 0.17, 38.15], [-13.41, 0.56, 36.4], [-2.93, 5.22, 36.4], [-3.7, 0.68, 36.66], [-5.39, 5.11, 36.67], [-11.71, -4.06, 36.65], [-2.22, 2.87, 36.64], [-0.97, 0.3, 35.05], [-12.96, -1.49, 35.05], [-10.21, -5.24, 34.41], [-3.72, 4.05, 34.41], [-11.02, -2.9, 34.35], [-2.91, 1.71, 34.34], [-13.01, -4.08, 33.44], [-3.34, -0.59, 33.46], [-12.57, -1.78, 32.38], [-1.36, 0.59, 32.38], [-13.38, 0.59, 32.36], [-2.96, 5.19, 32.36], [-3.34, 2.03, 31.83], [-10.58, -3.22, 31.84], [-3.75, 4.02, 30.21], [-10.18, -5.22, 30.25], [-13.37, -2.9, 30.24], [-12.64, -5.27, 30.25], [-2.1, -0.58, 30.26], [-11.82, -0.61, 30.25], [-10.52, -3.22, 28.65], [-3.38, 2.02, 28.66], [-2.89, 5.26, 28.13], [-13.42, 0.51, 28.14], [-1.4, 0.61, 28.21], [-12.47, -1.83, 28.19], [-3.36, -0.63, 26.94], [-12.98, -4.09, 26.94], [-3.0, 1.72, 26.25], [-10.98, -2.85, 26.11], [-3.62, 4.03, 26.07], [-10.15, -5.12, 26.02]], "largest_force_eV_per_A": 0.072}, "run_times": ["structure search with the learned potential PET-MAD and D3 (227 atoms): 1,232 s on 16 vCPUs (AMD EPYC).", "r²SCAN+rVV10 potentials and edges of a bulk crystal in our DFT code (14 atoms): 5 s on 16 vCPUs (AMD EPYC).", "HSE06 band edges of a bulk crystal in our DFT code (14 atoms): 16 s on 16 vCPUs (AMD EPYC).", "r²SCAN+rVV10 relaxation of a slab in our DFT code, 7 runs (80 to 227 atoms): 77 to 972 s each on 16 vCPUs (AMD EPYC, Intel Xeon).", "r²SCAN+rVV10 single point of a slab in our DFT code, 3 runs (227 atoms): 184 to 233 s each on 60 vCPUs (Intel Xeon).", "r²SCAN+rVV10 single point of a slab in our DFT code, 4 runs (80 to 147 atoms): 86 to 101 s each on 16 vCPUs (AMD EPYC)."]}